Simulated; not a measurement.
{"series": "Selective deposition: Ru(C₆H₆)(chd) [(benzene)(1,3-cyclohexadiene)ruthenium] on a layer of AcOH [acetic acid] on each surface", "what_changes": "the surface", "about": "These values are gathered from the members' own records, and the series may have further members that aren't given here. A pair of members is compared in the methods that have both. The methods disagree on it if two put it in opposite orders, each by more than any stated margin, and it's otherwise too close to tell if one is within that margin. Signs are counted likewise. A percentage is null where the mean size is within the margin. Agreement between methods doesn't show that they're right.", "quantities": [{"quantity": "the whole precursor's adsorption energy on the full layer, in eV", "methods_and_checks": ["Plane-wave PAW DFT on slabs in the DFT code. Learned potentials proposed the structures, r²SCAN+rVV10 converged them, and any other method is a single point on those. Energies have no zero-point terms. Each member has the fastest of its searched reactions, by transition-state theory at 250 °C and 10 Pa, so the sort can change along the series. A product can fall back until its by-product leaves, or until a further step uses it up, which is assumed to take a second. An H atom that splits off an arriving molecule on a metal is assumed not to return. The layer is one packing in a small periodic cell, on an ideal slab, and a missing molecule repeats in every cell. A real layer has a range of gaps, and boundaries and dirt, and can spread aside to make room. A co-reactant can also change it, as by hydrolysing a silane's remaining ligands. So these numbers don't say whether a real film grows. No barrier in a layer has been checked against a measurement. Forty cases on layers were searched again, from another seed and with twice the effort. In r²SCAN+rVV10, 76 bound states moved by 0.06 eV on average (5% of the binding), and three were lower by 0.2 to 0.9 eV. 126 reactions' tops moved by 0.15 eV (13% of their mean distance from the gas's level): 12 were lower by 0.2 to 1.3 eV, and 14 higher by 0.2 to 1.0. So the fastest rate at 250 °C moved over a hundredfold on 17 of 75 faces. Both searches share their potentials and their rules for sites, and can miss the same path. These are calculated steps on ideal slabs, and no forecast of whether or where a film grows, even where the methods agree. A rule that we built on such steps called 22 of 50 published cases of selective deposition rightly (44%), where always saying “no selectivity” gets 25."], "members": [{"member": "amorphous SiO₂ with 4.1 OH per nm²", "r²SCAN+rVV10": -0.74, "rev-vdW-DF2": -0.66, "optB88-vdW": -0.96, "HSE06-D3(BJ)": -0.79}, {"member": "amorphous Si₃N₄ with 4.3 NH₂ and 4.3 NH per nm²", "r²SCAN+rVV10": -0.81, "rev-vdW-DF2": -0.71, "optB88-vdW": -1.02, "HSE06-D3(BJ)": -0.85}, {"member": "bare Ru(0001)", "r²SCAN+rVV10": -0.43, "rev-vdW-DF2": -0.35, "optB88-vdW": -0.53}]}, {"quantity": "the energy of the fastest reaction's top on the full layer, from the reactants, in eV"}, {"quantity": "the whole precursor's adsorption energy on the layer with one molecule missing, in eV", "methods_and_checks": ["Plane-wave PAW DFT on slabs in the DFT code. Learned potentials proposed the structures, r²SCAN+rVV10 converged them, and any other method is a single point on those. Energies have no zero-point terms. Each member has the fastest of its searched reactions, by transition-state theory at 250 °C and 10 Pa, so the sort can change along the series. A product can fall back until its by-product leaves, or until a further step uses it up, which is assumed to take a second. An H atom that splits off an arriving molecule on a metal is assumed not to return. The layer is one packing in a small periodic cell, on an ideal slab, and a missing molecule repeats in every cell. A real layer has a range of gaps, and boundaries and dirt, and can spread aside to make room. A co-reactant can also change it, as by hydrolysing a silane's remaining ligands. So these numbers don't say whether a real film grows. No barrier in a layer has been checked against a measurement. Forty cases on layers were searched again, from another seed and with twice the effort. In r²SCAN+rVV10, 76 bound states moved by 0.06 eV on average (5% of the binding), and three were lower by 0.2 to 0.9 eV. 126 reactions' tops moved by 0.15 eV (13% of their mean distance from the gas's level): 12 were lower by 0.2 to 1.3 eV, and 14 higher by 0.2 to 1.0. So the fastest rate at 250 °C moved over a hundredfold on 17 of 75 faces. Both searches share their potentials and their rules for sites, and can miss the same path. These are calculated steps on ideal slabs, and no forecast of whether or where a film grows, even where the methods agree. A rule that we built on such steps called 22 of 50 published cases of selective deposition rightly (44%), where always saying “no selectivity” gets 25."], "members": [{"member": "amorphous SiO₂ with 4.1 OH per nm²", "r²SCAN+rVV10": -0.74, "rev-vdW-DF2": -0.68, "optB88-vdW": -0.93, "HSE06-D3(BJ)": -0.8}, {"member": "amorphous Si₃N₄ with 4.3 NH₂ and 4.3 NH per nm²", "r²SCAN+rVV10": -0.87, "rev-vdW-DF2": -0.72, "optB88-vdW": -1.04, "HSE06-D3(BJ)": -0.85}, {"member": "bare Ru(0001)", "r²SCAN+rVV10": -0.54, "rev-vdW-DF2": -0.45, "optB88-vdW": -0.67}]}, {"quantity": "the energy of the fastest reaction's top on the layer with one molecule missing, from the reactants, in eV"}]}